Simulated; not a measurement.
{"formula": "BeMoN2", "space_group": "P6_3mc", "property": "effective masses", "method": {"name": "r²SCAN without spin–orbit coupling or phonons, as the bare bands' conductivity masses, averaged over each edge's carriers at 300 K", "program": "The DFT code and BoltzTraP2 26.3.1", "known_error": "In our tests against HSE06 with spin–orbit coupling, r²SCAN's mean masses were 8% off for the electrons of 12 semiconductors and 13% off for the holes of nine, which were mostly too light."}, "notes": ["A carrier's mass is the harmonic mean over directions.", "The distance to the next band is the least at one k-point, among the states within 0.1 eV of the edge.", "Coordinates of k are in the reciprocal axes of the conventional cell."], "caution": "The crystal's structure or ground state is in some doubt; see the notes after the results.", "values": {"electron_mass_mₑ": 0.61, "electron_masses_by_direction_mₑ": {"in the ab plane": 0.67, "along c": 0.53}, "electron_density_of_states_mass_mₑ": 2.0, "effective_density_of_conduction_states_at_300_K_per_cm3": 7.1e+19, "conduction_bottom_at": "near k = (0.16, 0.16, 0)", "distance_to_the_next_conduction_band_eV": 0.88, "hole_mass_mₑ": 0.5, "hole_masses_by_direction_mₑ": {"in the ab plane": 0.44, "along c": 0.68}, "hole_density_of_states_mass_mₑ": 0.49, "effective_density_of_valence_states_at_300_K_per_cm3": 8.7e+18, "valence_top_at": "Γ", "distance_to_the_next_valence_band_eV": 1.14}, "structure": {"cell": {"a": 2.83, "c": 10.313}, "sites": [["Be", "2b", "1/3", "2/3", 0], ["Mo", "2b", "1/3", "2/3", 0.2238], ["N", "2b", "1/3", "2/3", 0.5867], ["N", "2b", "1/3", "2/3", 0.8439]], "relaxed_in": "r²SCAN", "starting_structure": "a guess, made by putting other elements into another crystal's structure, and relaxing or resizing it with learned potentials"}, "ground_state": {"method": "r²SCAN", "program": "dft", "energy_above_hull_meV_per_atom": 49, "magnetic_order": "none"}, "notes_on_the_results": {"notes": ["The remaining notes are on the crystal's structure and ground state.", "The crystal lies 49 meV per atom above another structure of this formula, one from our own calculations in space group P6_3mc too but with its atoms arranged differently.", "At its size, the gap in r²SCAN is typically 20 to 40% too narrow, by our tests, and can be under half the real one."]}, "run_times": {"this_property": ["r²SCAN single point with band energies, 5 runs (8 atoms, 363 k-points): from 10 s (bands at 81 k-points) to 22 s (bands at 320 k-points) on 4 vCPUs (Intel Xeon), summing to 76 s.", "BoltzTraP2, band interpolation and Boltzmann transport (8 atoms, 2 bands, 446 irreducible k-points): 10 s on 4 vCPUs (AMD EPYC).", "Together these used 5.7 vCPU-minutes."]}}